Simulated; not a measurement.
{"material": "P-3m1 ZrTe₂(0001) on I4/mmm Ca₄P₂O(101)", "family": "metals on semiconductors and insulators", "design": {"substrate": "Ca4P2O", "film": "ZrTe2", "fit": 1}, "method": "One abrupt interface between two stoichiometric slabs in vacuum, at 0 K, with the film strained to the substrate. Each crystal was relaxed beforehand in r²SCAN+rVV10 in VASP. The learned potential PET-MAD ranked its faces and endings, and with D3 chose the arrangement, and but for a ferromagnet set the film's thinning and inner displacements and each slab's far face, which DFT holds as they are. r²SCAN+rVV10 in our DFT code (PAW, 480 eV, dipole correction) relaxed up to 6 Å on each side of the interface, and the same atoms of each slab alone, for up to three pairs of endings. The values are those of the pair with the highest work of separation less what its two cuts cost in the potential. Band edges are those of the unstrained bulk crystals in HSE06, plus any spin–orbit shift from r²SCAN in VASP, lined up by the atoms' potentials in each slab's middle, and followed to the interface along any field there.", "check_against_measurements": {"summary": "The barriers were compared with published measurements on 249 pairs, whatever face was measured and with a pair's two barriers related by its measured gap, and were 0.45 eV off for electrons and 0.53 for holes (root mean square), with the largest misses on wide gaps. Their differences between two substrates under one metal beat predicting none, though for electrons only narrowly without the gaps of over 5 eV, but those between two metals on one substrate didn't: they were 0.44 eV off against 0.38, though 70% of those measured at 0.2 eV or more had the right sign. The works were compared with those of 62 pairs, mostly from liquid drops on ceramics or glass and then raised by 28% (the median by which the solid metals' calculated surface energies exceed their liquids' measured surface tensions), and were 0.76 J/m² too high on average, most of all on nitrides, SiC and diamond, and their differences were worse than predicting none (1.04 against 0.54 J/m²). The dipole is unchecked. Where two metals' barriers were calculated to differ by 0.65 eV or more, the measured difference was typically a third of that, so a ranking of metals is the calculation's, and may not hold in real contacts. The 25 electron barriers that were calculated at 0.6 eV or less, with 1.5 eV or more for holes, were 0.5 eV too low on average. About a fifth of the library was added after this comparison: most of its magnets, ordered alloys and semimetals, every crystal of over 24 atoms, and those with Pr, Nd or a noble gas. Eleven electron barriers with those metals, seven of them Cr's, were then 0.77 eV off, or 0.43 without Cr on BN, which was 2.2 eV too low. Three more were stopped unfinished.", "properties": {"electron barrier": {"bar": "missed, with an error in a change of substrate of 0.63 eV, against a bar of 0.40 and 1.31 for predicting no change", "least_change_taken_as_resolved": "0.65 eV"}, "hole barrier": {"bar": "missed, with an error in a change of substrate of 0.80 eV, against a bar of 0.40 and 1.71 for predicting no change", "least_change_taken_as_resolved": "0.8 eV"}}, "failed": {"a barrier's change between two metals on one substrate": "an error of 0.44 eV, against a bar of 0.40 and 0.38 for predicting no change", "work of separation": "an error in a change of 1.04 J/m², against a bar of 0.45 and 0.54 for predicting no change"}}, "known_limit": "Against measurements of liquid metals on crystals with a gap, this method's works of separation did worse than predicting no change. They are those of ideal, clean faces, and can be many times the measured ones, above all on diamond, SiC and nitrides. Where a line on other endings gives only their values, their warnings weren't printed. Such an ending may have a field, charge in its bands, next to no gap or rearranged atoms, as about half of those in a test of junctions did. Our DFT code often warns that a k-mesh, which is shifted off Γ, lacks the crystal's symmetry. For 107 bulk crystals with that warning, the HSE06 gaps were within 0.1 eV of VASP's. Its effect on the slabs is untested.", "warnings": ["Nothing tests whether the two crystals would react, or whether this interface could be grown. Other faces, endings or oxygen contents can give very different values."], "caution": "Some of these results are doubtful; see the notes after them.", "substrate": {"formula": "Ca4P2O", "space_group": "I4/mmm", "lattice_lengths_A": [4.483, 4.483, 15.008], "face": "(101)", "cells_in_the_ending": 1, "outer_planes_before_relaxing": "Ca, P at 0.8 Å, Ca at 1.4 Å, P at 2.0 Å", "hse06_gap_eV": 2.04, "spin_orbit_coupling_included": false, "bare_ionisation_energy_eV": 3.34, "bare_electron_affinity_eV": 1.3}, "film": {"formula": "ZrTe2", "space_group": "P-3m1", "lattice_lengths_A": [3.989, 3.989, 6.779], "face": "(0001)", "cells_in_the_ending": 1, "outer_planes_before_relaxing": "Te, Zr at 1.8 Å", "bare_work_function_eV": 4.96}, "fit": "8 cells of ZrTe₂(0001) on 3 of Ca₄P₂O(101), with [14-50] along [1-3-1], in 105.3 Å² and 153 atoms; the film is strained by −1.8% and −2.7% in the plane and +1.9% along its normal", "values": {"electron_barrier_eV": 1.76, "hole_barrier_eV": 0.27, "work_of_separation_J_per_m2": 0.67, "shortest_distance_across_A": 2.99, "interface_dipole_eV": 1.9}, "standard_errors": {"electron_barrier_eV": 0.2, "hole_barrier_eV": 0.2}, "definitions": {"electron_barrier_eV": "The substrate's conduction edge less the Fermi level.", "hole_barrier_eV": "The Fermi level less the substrate's valence edge.", "work_of_separation_J_per_m2": "The energy to part the interface into two relaxed slabs, with the film still strained.", "shortest_distance_across_A": "The shortest distance between an atom of the substrate and one of the film.", "interface_dipole_eV": "How far joining raises the film's levels against the substrate's, from where a common vacuum level puts them.", "standard_errors": "Rough allowances for tied endings, a field in a slab or charge in r²SCAN's bands. They aren't statistical, and leave out the method's own error."}, "search": ["the learned potential PET-MAD, with D3's dispersion, relaxed 32 placings of 2 pairs of endings, and has a work of separation of 0.85 J/m² for this one", "Ca₄P₂O ends, before relaxing and in one cell of its face, in Ca, P at 0.8 Å, Ca at 1.4 Å, P at 2.0 Å", "ZrTe₂ ends, before relaxing and in one cell of its face, in Te, Zr at 1.8 Å"], "other_endings": ["in the same DFT with Ca₄P₂O ending in CaO, Ca at 0.7 Å, P at 1.6 Å, Ca at 2.1 Å, which ranks 0.20 J/m² behind: electron barrier 1.85 eV, hole barrier 0.18 eV, dipole +2.25 eV and work of separation 0.47 J/m²"], "bonding": "shortest distance across 2.99 Å (Te–Ca, the film's atom first); contacts within 1.17 times their covalent radii and 0.7 Å of both atoms' shortest: Te–Ca 9.5 per nm² at 2.99–3.62 Å", "structure": {"cell_A": [[-6.724, -7.832, 0.0], [6.724, -7.832, 0.0], [0.0, 0.0, 48.0]], "symbols": "Ca O Ca P Ca P Ca Ca O Ca P Ca P Ca Ca O Ca P Ca P Ca Ca O Ca P Ca P Ca Ca O Ca P Ca P Ca Ca O Ca P Ca P Ca Ca O Ca P Ca P Ca Ca O Ca P Ca P Ca Ca O Ca P Ca P Ca Ca O Ca P Ca P Ca Ca O Ca P Ca P Ca Ca O Ca P Ca P Ca Ca O Ca P Ca P Ca Ca O Ca P Ca P Ca Ca O Ca P Ca P Ca Te Zr Te Te Zr Te Te Zr Te Te Zr Te Te Zr Te Te Zr Te Te Zr Te Te Zr Te Te Zr Te Te Zr Te Te Zr Te Te Zr Te Te Zr Te Te Zr Te Te Zr Te Te Zr Te", "substrate_atoms": 105, "positions_from_the_learned_potential_A": [[-0.01, -1.57, 7.35], [4.48, -8.83, 7.45], [-0.01, -6.87, 8.57], [-0.0, -4.04, 9.06], [4.48, -10.08, 9.41], [-0.01, -0.09, 10.12], [-2.24, -5.15, 10.99], [-0.0, -2.65, 11.66], [-2.24, -2.64, 11.66], [4.48, -8.04, 12.39], [0.0, -5.3, 13.21], [-2.24, -3.34, 13.8], [0.0, -1.39, 14.38], [-2.24, -6.47, 15.2], [0.0, -3.98, 15.94], [-2.24, -3.98, 15.94], [4.48, -9.32, 16.69], [-0.0, -6.58, 17.51], [-2.24, -4.62, 18.09], [-0.0, -2.67, 18.68], [-2.24, -7.76, 19.49], [0.0, -5.27, 20.24], [-2.24, -5.27, 20.24], [-2.24, -2.77, 20.98], [4.48, -7.86, 21.8], [-2.24, -5.91, 22.39], [-0.0, -3.88, 22.86], [0.01, -1.11, 23.83], [0.0, -6.55, 24.56], [-2.24, -6.56, 24.56], [-2.29, -4.0, 25.08], [4.45, -9.06, 26.03], [-2.27, -6.79, 26.98], [0.0, -4.98, 26.83], [-0.0, -2.37, 27.32], [-2.25, -9.4, 7.35], [-4.49, -8.83, 7.45], [4.48, -6.87, 8.57], [-2.24, -11.87, 9.06], [-4.48, -10.08, 9.41], [-2.25, -7.92, 10.12], [2.24, -5.15, 10.99], [-2.24, -10.48, 11.66], [2.24, -2.64, 11.66], [-4.48, -8.04, 12.39], [4.48, -5.3, 13.21], [2.24, -3.34, 13.8], [-2.24, -9.22, 14.38], [2.24, -6.47, 15.2], [-2.24, -11.81, 15.94], [2.24, -3.98, 15.94], [-4.48, -9.32, 16.69], [4.48, -6.58, 17.51], [2.24, -4.62, 18.09], [-2.24, -10.5, 18.68], [2.24, -7.76, 19.49], [4.48, -5.27, 20.24], [2.24, -5.27, 20.24], [2.24, -2.77, 20.98], [-4.48, -7.86, 21.8], [2.24, -5.91, 22.39], [-2.24, -11.7, 22.86], [-2.23, -8.95, 23.93], [4.49, -6.56, 24.53], [2.25, -6.56, 24.55], [2.29, -4.0, 25.09], [-4.45, -9.06, 26.04], [2.27, -6.79, 26.98], [-2.22, -12.78, 26.8], [-2.22, -10.24, 27.71], [2.24, -9.4, 7.35], [-0.01, -8.83, 7.45], [-4.49, -6.87, 8.57], [2.24, -11.87, 9.06], [-0.0, -10.08, 9.41], [2.24, -7.92, 10.12], [0.0, -12.98, 10.99], [2.24, -10.48, 11.66], [0.0, -10.48, 11.66], [-0.0, -8.04, 12.39], [-4.48, -5.3, 13.21], [-0.0, -11.17, 13.8], [2.24, -9.22, 14.38], [0.0, -14.31, 15.2], [2.24, -11.81, 15.94], [-0.0, -11.81, 15.94], [-0.0, -9.32, 16.69], [-4.48, -6.58, 17.51], [0.0, -12.46, 18.09], [2.24, -10.5, 18.68], [0.0, -15.59, 19.49], [-4.48, -5.27, 20.24], [-0.0, -13.1, 20.24], [-0.0, -10.61, 20.98], [-0.0, -7.86, 21.8], [0.0, -13.74, 22.39], [2.24, -11.7, 22.85], [2.24, -8.95, 23.93], [-4.48, -6.56, 24.53], [0.0, -14.42, 24.54], [0.0, -11.78, 25.11], [0.0, -9.03, 26.12], [0.01, -14.61, 26.9], [2.23, -12.78, 26.79], [2.25, -10.24, 27.69], [-1.11, -4.31, 40.65], [-2.22, -6.27, 38.83], [-3.34, -4.31, 37.03], [-1.1, -4.3, 33.79], [-2.15, -6.24, 31.94], [-3.3, -4.32, 30.13], [2.26, -10.18, 40.65], [1.14, -12.15, 38.83], [0.02, -10.18, 37.03], [2.21, -10.16, 33.78], [1.18, -12.16, 31.96], [0.03, -10.19, 30.12], [-4.47, -10.18, 40.65], [1.14, -4.32, 38.83], [0.02, -2.35, 37.03], [-4.45, -10.18, 33.76], [1.16, -4.4, 32.01], [0.04, -2.35, 30.32], [5.62, -8.22, 40.65], [4.5, -10.19, 38.83], [3.38, -8.22, 37.03], [5.63, -8.22, 33.76], [4.43, -10.18, 32.01], [3.4, -8.21, 30.09], [2.26, -6.27, 40.65], [1.14, -8.23, 38.83], [0.02, -6.27, 37.03], [2.29, -6.3, 33.8], [1.11, -8.19, 31.96], [0.04, -6.24, 30.08], [-4.47, -6.27, 40.65], [-5.59, -8.23, 38.83], [0.02, -14.1, 37.03], [-4.41, -6.24, 33.78], [-5.54, -8.17, 32.02], [0.04, -14.09, 30.14], [-1.11, -12.14, 40.65], [4.5, -6.27, 38.83], [3.38, -4.31, 37.03], [-1.09, -12.13, 33.74], [4.5, -6.25, 31.96], [3.36, -4.35, 30.11], [-1.11, -8.22, 40.65], [-2.22, -10.19, 38.83], [-3.34, -8.22, 37.03], [-1.12, -8.24, 33.74], [-2.25, -10.22, 31.92], [-3.35, -8.19, 30.08]], "relaxed_positions_A": [[-0.01, -1.57, 7.35], [4.48, -8.83, 7.45], [-0.01, -6.87, 8.57], [-0.0, -4.04, 9.06], [4.48, -10.08, 9.41], [-0.01, -0.09, 10.12], [-2.24, -5.15, 10.99], [0.0, -2.65, 11.66], [-2.24, -2.64, 11.66], [4.48, -8.04, 12.39], [0.0, -5.3, 13.21], [-2.24, -3.34, 13.8], [0.0, -1.39, 14.38], [-2.24, -6.47, 15.2], [0.0, -3.98, 15.94], [-2.24, -3.98, 15.94], [4.48, -9.32, 16.69], [0.0, -6.58, 17.51], [-2.24, -4.62, 18.09], [0.0, -2.67, 18.68], [-2.24, -7.76, 19.49], [0.0, -5.27, 20.24], [-2.24, -5.27, 20.24], [-2.24, -2.77, 20.98], [4.48, -7.86, 21.8], [-2.24, -5.91, 22.39], [0.0, -3.91, 22.93], [-0.0, -1.11, 23.8], [-0.0, -6.58, 24.55], [-2.24, -6.55, 24.57], [-2.3, -4.01, 25.08], [4.45, -9.07, 26.04], [-2.27, -6.84, 26.93], [-0.0, -5.03, 26.87], [-0.0, -2.38, 27.29], [-2.25, -9.4, 7.35], [-4.49, -8.83, 7.45], [4.48, -6.87, 8.57], [-2.24, -11.87, 9.06], [-4.48, -10.08, 9.41], [-2.25, -7.92, 10.12], [2.24, -5.15, 10.99], [-2.24, -10.48, 11.66], [2.24, -2.64, 11.66], [-4.48, -8.04, 12.39], [4.48, -5.3, 13.21], [2.24, -3.34, 13.8], [-2.24, -9.22, 14.38], [2.24, -6.47, 15.2], [-2.24, -11.81, 15.94], [2.24, -3.98, 15.94], [-4.48, -9.32, 16.69], [4.48, -6.58, 17.51], [2.24, -4.62, 18.09], [-2.24, -10.5, 18.68], [2.24, -7.76, 19.49], [4.48, -5.27, 20.24], [2.24, -5.27, 20.24], [2.24, -2.77, 20.98], [-4.48, -7.86, 21.8], [2.24, -5.91, 22.39], [-2.24, -11.74, 22.9], [-2.24, -8.95, 23.88], [4.49, -6.58, 24.53], [2.24, -6.55, 24.57], [2.3, -4.01, 25.08], [-4.45, -9.07, 26.04], [2.27, -6.85, 26.93], [-2.23, -12.8, 26.83], [-2.23, -10.22, 27.67], [2.24, -9.4, 7.35], [-0.01, -8.83, 7.45], [-4.49, -6.87, 8.57], [2.24, -11.87, 9.06], [-0.0, -10.08, 9.41], [2.24, -7.92, 10.12], [0.0, -12.98, 10.99], [2.24, -10.48, 11.66], [0.0, -10.48, 11.66], [0.0, -8.04, 12.39], [-4.48, -5.3, 13.21], [0.0, -11.17, 13.8], [2.24, -9.22, 14.38], [0.0, -14.31, 15.2], [2.24, -11.81, 15.94], [0.0, -11.81, 15.94], [0.0, -9.32, 16.69], [-4.48, -6.58, 17.51], [0.0, -12.46, 18.09], [2.24, -10.5, 18.68], [0.0, -15.59, 19.49], [-4.48, -5.27, 20.24], [0.0, -13.1, 20.24], [0.0, -10.61, 20.98], [0.0, -7.86, 21.8], [0.0, -13.74, 22.39], [2.24, -11.73, 22.9], [2.24, -8.95, 23.88], [-4.49, -6.58, 24.52], [0.0, -14.4, 24.56], [0.01, -11.8, 25.1], [0.01, -9.05, 26.12], [0.01, -14.63, 26.9], [2.24, -12.81, 26.82], [2.24, -10.23, 27.69], [-1.1, -4.29, 40.55], [-2.22, -6.25, 38.73], [-3.33, -4.29, 36.93], [-1.09, -4.28, 33.75], [-2.15, -6.22, 31.91], [-3.32, -4.31, 30.11], [2.26, -10.16, 40.55], [1.14, -12.13, 38.73], [0.03, -10.16, 36.93], [2.21, -10.14, 33.74], [1.19, -12.15, 31.95], [0.03, -10.18, 30.11], [-4.46, -10.16, 40.55], [1.14, -4.3, 38.73], [0.03, -2.33, 36.93], [-4.45, -10.16, 33.76], [1.17, -4.35, 31.98], [0.04, -2.32, 30.28], [5.62, -8.2, 40.55], [4.51, -10.17, 38.73], [3.39, -8.2, 36.93], [5.61, -8.21, 33.75], [4.45, -10.17, 31.98], [3.41, -8.19, 30.09], [2.26, -6.25, 40.55], [1.14, -8.21, 38.73], [0.03, -6.25, 36.93], [2.28, -6.28, 33.76], [1.1, -8.16, 31.91], [0.04, -6.2, 30.05], [-4.46, -6.25, 40.55], [-5.58, -8.21, 38.73], [0.03, -14.08, 36.93], [-4.41, -6.23, 33.76], [-5.55, -8.17, 32.01], [0.05, -14.08, 30.14], [-1.1, -12.12, 40.55], [4.51, -6.25, 38.73], [3.39, -4.29, 36.93], [-1.09, -12.12, 33.73], [4.51, -6.24, 31.96], [3.38, -4.34, 30.11], [-1.1, -8.2, 40.55], [-2.22, -10.17, 38.73], [-3.33, -8.2, 36.93], [-1.12, -8.23, 33.72], [-2.24, -10.19, 31.92], [-3.35, -8.19, 30.08]], "largest_force_eV_per_A": 0.048}, "notes_on_the_results": {"warnings": ["The Fermi level has reached r²SCAN's own valence band, whose carriers hold it back, so the barriers are less sure. The edges are read just behind the relaxed atoms."]}, "run_times": ["structure search with the learned potential PET-MAD and D3 (153 atoms): 254 s on 16 vCPUs (AMD EPYC).", "r²SCAN+rVV10 potentials and edges of a bulk crystal in our DFT code (7 atoms): 5 s on 16 vCPUs (AMD EPYC).", "HSE06 band edges of a bulk crystal in our DFT code (7 atoms): 6 s on 16 vCPUs (AMD EPYC).", "r²SCAN+rVV10 relaxation of a slab in our DFT code, 5 runs (48 to 153 atoms): 21 to 1,291 s each on 16 vCPUs (AMD EPYC, Intel Xeon).", "r²SCAN+rVV10 single point of a slab in our DFT code, 2 runs (153 atoms): 544 to 569 s each on 60 vCPUs (AMD EPYC).", "r²SCAN+rVV10 single point of a slab in our DFT code, 3 runs (48 to 105 atoms): 46 to 155 s each on 16 vCPUs (AMD EPYC)."]}